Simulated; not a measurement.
{"formula": "La4ScPd15", "space_group": "P4/mmm", "property": "Bader charges", "method": {"name": "r²SCAN, with Bader's analysis of the density", "program": "our DFT code", "known_error": "In our tests on over 100 crystals, our DFT code's and VASP's mean charges of an element differed by 0.01 e in the median, and by about 0.3 e at most, in perchlorates, where our DFT code's match a calculation with all the electrons."}, "notes": ["Sites are numbered by element in the order of the structure's list, and are given only where an element's atoms differ by 0.05 e or more.", "A Bader charge is not an oxidation state: in a salt it's usually smaller, and in an alloy it also counts how the atoms share the space.", "Our own script averages the atoms' charges, and gives any maximum of the density on a bond between two like atoms of a non-metal or metalloid to those atoms.", "Electrons between the atoms, as in an electride, count as an atom's unless the density has a maximum there."], "structure": {"cell": {"a": 4.167, "c": 20.687}, "sites": [["La", "2g", 0, 0, 0.1924], ["La", "2g", 0, 0, 0.3977], ["Sc", "1a", 0, 0, 0], ["Pd", "1c", 0.5, 0.5, 0], ["Pd", "2e", 0, 0.5, 0.5], ["Pd", "2h", 0.5, 0.5, 0.1935], ["Pd", "2h", 0.5, 0.5, 0.3977], ["Pd", "4i", 0, 0.5, 0.09], ["Pd", "4i", 0, 0.5, 0.2955]], "relaxed_in": "r²SCAN", "starting_structure": "a guess, made by putting other elements into another crystal's structure, and relaxing or resizing it with learned potentials"}, "values": {"mean_charges_e": {"La": 1.47, "Sc": 1.67, "Pd": -0.5}, "charges_of_unlike_sites_e": {"Pd1": -0.46, "Pd2": -0.49, "Pd3": -0.5, "Pd4": -0.49, "Pd5": -0.55, "Pd6": -0.48}, "mean_basin_volumes_Å3": {"La": 18.0, "Sc": 10.2, "Pd": 18.5}}, "ground_state": {"method": "r²SCAN", "program": "our DFT code", "energy_above_hull_meV_per_atom": 6, "magnetic_order": "none"}, "run_times": {"this_property": ["Our DFT code, r²SCAN single point with Bader charges (20 atoms, 576 k-points): 32 s on 16 vCPUs (Intel Xeon)."]}}